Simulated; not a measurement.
{"series": "Adsorption of ethyl compounds, EtX, on amorphous Si₃N₄ with 4.3 NH₂ and 4.3 NH per nm², beyond DFT", "what_changes": "the head group X", "about": "These values are gathered from the members' own records, and the series may have further members that aren't given here. A pair of members is compared in the methods that have both. The methods disagree on it if two put it in opposite orders, each by more than any stated margin, and it's otherwise too close to tell if one is within that margin. Signs are counted likewise. A percentage is null where the mean size is within the margin. Agreement between methods doesn't show that they're right.", "quantities": [{"quantity": "adsorption energy, in eV", "methods_and_checks": ["Plane-wave PAW DFT, with one adsorbate in a periodic slab's cell. A learned potential proposed the poses, r²SCAN+rVV10 relaxed the best, and the other functionals took its lowest structure, which they relaxed again on metals and left as it was elsewhere, so another form may be lower in them. Each value is for the lowest structure found in which the adsorbate stays whole, counted from the clean slab and the free adsorbate, and is negative for binding. A member that reacted in every start, or in effect in its lowest structure, is missing. Reactions weren't searched for and no barrier was calculated, so a member with no remark on a lower product may be only metastable too. Members can also differ in their cell, as each one's coverage shows, and unlike surfaces in their slab's thickness and in how fully they're ended. The methods beyond DFT are single points on r²SCAN+rVV10's structures. The RPA takes the whole slab and PBEsol's orbitals, and rSE adds renormalised single excitations. A CCSD(T)-corrected value is RPA+rSE's on the slab, or failing that r²SCAN+rVV10's, plus CCSD(T)'s difference from it on a capped cluster."], "members": [{"member": "EtOH", "note": "0.9 per nm²; hydrogen-bonded; counted from a metastable form of the clean slab; in r²SCAN+rVV10 its class is unchecked against measurements; in CCSD(T) its class is unchecked against measurements", "CCSD(T)-corrected": -0.73, "RPA+rSE": -0.79, "RPA": -0.64, "r²SCAN+rVV10": -0.84, "rev-vdW-DF2": -0.78, "RPBE-D3": -0.81, "HSE06-D3": -0.83, "ωB97M-V": -0.83}, {"member": "EtSH", "note": "0.9 per nm²; hydrogen-bonded; counted from a metastable form of the clean slab; in r²SCAN+rVV10 its class is unchecked against measurements; in CCSD(T) its class is unchecked against measurements", "CCSD(T)-corrected": -0.56, "RPA+rSE": -0.59, "RPA": -0.45, "r²SCAN+rVV10": -0.67, "rev-vdW-DF2": -0.62, "RPBE-D3": -0.68, "HSE06-D3": -0.76, "ωB97M-V": -0.65}], "agreement": {"margin": 0.05, "all methods": {"on_each_member's_sign": {"agree": 2, "disagree": 0}, "on_each_pair's_order": {"agree": 1, "disagree": 0}}, "RPA+rSE against CCSD(T)-corrected": {"on_each_member's_sign": {"agree": 2, "disagree": 0}, "on_each_pair's_order": {"agree": 1, "disagree": 0}, "mean_difference": -0.045, "mean_absolute_difference_as_percent_of_the_mean_size": 7.0, "mean_absolute_difference_in_changes_between_members_as_percent_of_their_mean_size": 17.6}, "RPA against CCSD(T)-corrected": {"on_each_member's_sign": {"agree": 2, "disagree": 0}, "on_each_pair's_order": {"agree": 1, "disagree": 0}, "mean_difference": 0.1, "mean_absolute_difference_as_percent_of_the_mean_size": 15.5, "mean_absolute_difference_in_changes_between_members_as_percent_of_their_mean_size": 11.8}, "r²SCAN+rVV10 against CCSD(T)-corrected": {"on_each_member's_sign": {"agree": 2, "disagree": 0}, "on_each_pair's_order": {"agree": 1, "disagree": 0}, "mean_difference": -0.11, "mean_absolute_difference_as_percent_of_the_mean_size": 17.1, "mean_absolute_difference_in_changes_between_members_as_percent_of_their_mean_size": 0.0}, "rev-vdW-DF2 against CCSD(T)-corrected": {"on_each_member's_sign": {"agree": 2, "disagree": 0}, "on_each_pair's_order": {"agree": 1, "disagree": 0}, "mean_difference": -0.055, "mean_absolute_difference_as_percent_of_the_mean_size": 8.5, "mean_absolute_difference_in_changes_between_members_as_percent_of_their_mean_size": 5.9}, "RPBE-D3 against CCSD(T)-corrected": {"on_each_member's_sign": {"agree": 2, "disagree": 0}, "on_each_pair's_order": {"agree": 1, "disagree": 0}, "mean_difference": -0.1, "mean_absolute_difference_as_percent_of_the_mean_size": 15.5, "mean_absolute_difference_in_changes_between_members_as_percent_of_their_mean_size": 23.5}, "HSE06-D3 against CCSD(T)-corrected": {"on_each_member's_sign": {"agree": 2, "disagree": 0}, "on_each_pair's_order": {"agree": 1, "disagree": 0}, "mean_difference": -0.15, "mean_absolute_difference_as_percent_of_the_mean_size": 23.3, "mean_absolute_difference_in_changes_between_members_as_percent_of_their_mean_size": 58.8}, "ωB97M-V against CCSD(T)-corrected": {"on_each_member's_sign": {"agree": 2, "disagree": 0}, "on_each_pair's_order": {"agree": 1, "disagree": 0}, "mean_difference": -0.095, "mean_absolute_difference_as_percent_of_the_mean_size": 14.7, "mean_absolute_difference_in_changes_between_members_as_percent_of_their_mean_size": 5.9}}}]}